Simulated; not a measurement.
{"material": "Fd-3m YPt₂(100) on P6₃/mmc LaSeF(10-10)", "family": "metals on semiconductors and insulators", "design": {"substrate": "LaSeF", "film": "YPt2", "fit": 1}, "method": "One abrupt interface between two stoichiometric slabs in vacuum, at 0 K, with the film strained to the substrate. Indices are on the axes of each space group's standard setting. Each crystal was relaxed beforehand in r²SCAN+rVV10 in VASP. The learned potential PET-MAD ranked its faces and endings, and with D3 chose the arrangement, and but for magnetic metals and some other magnets set the film's thinning and inner displacements and each slab's far face, which DFT holds as they are. r²SCAN+rVV10 in our DFT code (PAW, 480 eV, dipole correction) relaxed up to 6 Å on each side of the interface, and the same atoms of each slab alone, for up to three pairs of endings. The values are those of the pair with the highest work of separation less the cost of its two cuts, which is the potential's less what the bare slabs gain in DFT. Band edges are those of the unstrained bulk crystals in HSE06, plus any spin–orbit shift from r²SCAN in VASP, lined up by the atoms' potentials in each slab's middle, and followed to the interface along any field there.", "check_against_measurements": {"summary": "The barriers were compared with published measurements on 249 pairs, whatever face was measured and with a pair's two barriers related by its measured gap, and were 0.45 eV off for electrons and 0.53 for holes (root mean square), with the largest misses on wide gaps. Their differences between two substrates under one metal beat predicting none, though for electrons only narrowly without the gaps of over 5 eV, but those between two metals on one substrate didn't: they were 0.44 eV off against 0.38, though 70% of those measured at 0.2 eV or more had the right sign. The works were compared with those of 62 pairs, mostly from liquid drops on ceramics or glass and then raised by 28% (the median by which the solid metals' calculated surface energies exceed their liquids' measured surface tensions), and were 0.76 J/m² too high on average, most of all on nitrides, SiC and diamond, and their differences were worse than predicting none (1.04 against 0.54 J/m²). The dipole is unchecked. Where two metals' barriers were calculated to differ by 0.65 eV or more, the measured difference was typically a third of that, so a ranking of metals is the calculation's, and may not hold in real contacts. The 25 electron barriers that were calculated at 0.6 eV or less, with 1.5 eV or more for holes, were 0.5 eV too low on average. About a fifth of the library was added after this comparison: most of its magnets, ordered alloys and semimetals, every crystal of over 24 atoms, and those with Pr, Nd or a noble gas. Eleven electron barriers with those metals, seven of them Cr's, were then 0.77 eV off, or 0.43 without Cr on BN, which was 2.2 eV too low. Three more were stopped unfinished.", "properties": {"electron barrier": {"bar": "missed, with an error in a change of substrate of 0.63 eV, against a bar of 0.40 and 1.31 for predicting no change", "least_change_taken_as_resolved": "0.65 eV"}, "hole barrier": {"bar": "missed, with an error in a change of substrate of 0.80 eV, against a bar of 0.40 and 1.71 for predicting no change", "least_change_taken_as_resolved": "0.8 eV"}}, "failed": {"a barrier's change between two metals on one substrate": "an error of 0.44 eV, against a bar of 0.40 and 0.38 for predicting no change", "work of separation": "an error in a change of 1.04 J/m², against a bar of 0.45 and 0.54 for predicting no change"}}, "known_limit": "Against measurements of liquid metals on crystals with a gap, this method's works of separation did worse than predicting no change. They are those of ideal, clean faces, and can be many times the measured ones, above all on diamond, SiC and nitrides.", "warnings": ["Nothing tests how far the two crystals would react in time, or whether this interface could be grown. Other faces, endings or oxygen contents can give very different values."], "caution": "Some of these results are doubtful; see the notes after them.", "substrate": {"formula": "LaSeF", "space_group": "P6_3/mmc", "lattice_lengths_A": [4.205, 4.205, 8.193], "face": "(10-10)", "cells_in_the_ending": 1, "outer_planes_before_relaxing": "F, La at 1.2 Å, Se₂ at 2.4 Å", "on_the_relaxed_bare_face": "each element's outermost atom lies at a depth of 0.0 Å for F, 1.2 Å for La and 2.4 Å for Se", "hse06_gap_eV": 2.45, "r2scan_rvv10_gap_without_spin_orbit_coupling_eV": 2.08, "spin_orbit_coupling_included": true, "bare_ionisation_energy_eV": 5.4, "bare_electron_affinity_eV": 2.95}, "film": {"formula": "YPt2", "space_group": "Fd-3m", "lattice_lengths_A": [7.633, 7.633, 7.633], "face": "(100)", "cells_in_the_ending": 1, "outer_planes_before_relaxing": "Pt, Y at 1.0 Å, Pt₂ at 1.9 Å, Y at 2.9 Å (the cut goes through a plane of Pt₂, and leaves it partly filled, with Pt)", "on_the_relaxed_bare_face": "each element's outermost atom lies at a depth of 0.0 Å for Pt and 0.5 Å for Y", "note": "The lattice lengths are the unstrained crystal's, and the bare levels the strained film's.", "bare_work_function_eV": 3.91}, "fit": "5 cells of YPt₂(100) on 4 of LaSeF(10-10), with [031] along [2-42-3], in 137.8 Å² and 225 atoms; the film is strained by −1.4% and −4.0% in the plane and +3.1% along its normal", "values": {"electron_barrier_eV": 0.12, "hole_barrier_eV": 2.32, "work_of_separation_J_per_m2": 1.37, "shortest_distance_across_A": 2.14, "interface_dipole_eV": 0.83}, "standard_errors": {"electron_barrier_eV": 0.2, "hole_barrier_eV": 0.2, "interface_dipole_eV": 0.2}, "definitions": {"electron_barrier_eV": "The substrate's conduction edge less the Fermi level.", "hole_barrier_eV": "The Fermi level less the substrate's valence edge.", "work_of_separation_J_per_m2": "The energy to part the interface into two relaxed slabs, with the film still strained.", "shortest_distance_across_A": "The shortest distance between an atom of the substrate and one of the film.", "interface_dipole_eV": "How far joining raises the film's levels against the substrate's, from where a common vacuum level puts them.", "standard_errors": "Rough allowances for tied endings, a field in a slab, charge in r²SCAN's bands or a semimetal's gap on the k-mesh. They aren't statistical, and leave out the method's own error."}, "search": ["the learned potential PET-MAD, with D3's dispersion, relaxed 30 placings of 3 pairs of endings, and has a work of separation of 1.56 J/m² for this one", "LaSeF ends, before relaxing and in one cell of its face, in F, La at 1.2 Å, Se₂ at 2.4 Å", "YPt₂ ends, before relaxing and in one cell of its face, in Pt, Y at 1.0 Å, Pt₂ at 1.9 Å, Y at 2.9 Å (the cut goes through a plane of Pt₂, and leaves it partly filled, with Pt)"], "other_endings": ["in the same DFT with YPt₂ ending in Y, Pt₂ at 1.0 Å, Y at 1.9 Å, Pt₂ at 2.9 Å, which ranks 0.06 J/m² behind: electron barrier −0.07 eV, hole barrier 2.52 eV, dipole +0.19 eV and work of separation 1.36 J/m², with a bare work function of 3.08 eV for YPt₂ and Y–F nearest across (its joined cell's furthest atom, of Y, moved 3.55 Å; less sure, for charge in r²SCAN's own bands, a negative barrier, a rearranged joined cell and the start of a reaction or of mixing)", "in the same DFT with YPt₂ ending in Pt₂, Y at 1.0 Å, Pt₂ at 1.9 Å, Y at 2.9 Å, which ranks 0.49 J/m² behind: electron barrier 0.30 eV, hole barrier 2.15 eV, dipole +1.24 eV and work of separation 0.93 J/m², with a bare work function of 4.49 eV for YPt₂ and Y–F nearest across (its joined cell's furthest atom, of F, moved 2.94 Å; less sure, for a rearranged joined cell and the start of a reaction or of mixing)"], "bonding": "shortest distance across 2.14 Å (Y–F, the film's atom first); contacts within 1.17 times their covalent radii and 0.7 Å of both atoms' shortest: Y–F 4.4 per nm² at 2.14–2.39 Å, Pt–Se 2.9 per nm² at 2.52–2.72 Å, Y–Se 2.9 per nm² at 2.83–2.94 Å, Pt–La 7.3 per nm² at 2.95–3.81 Å", "structure": {"cell_A": [[8.411, 8.193, 0.0], [-8.411, 8.193, 0.0], [0.0, 0.0, 46.08]], "symbols": "F La Se Se La F La F Se Se La F La F Se Se La F La F Se Se La F La F Se Se La F F La Se Se La F La F Se Se La F La F Se Se La F La F Se Se La F La F Se Se La F F La Se Se La F La F Se Se La F La F Se Se La F La F Se Se La F La F Se Se La F F La Se Se La F La F Se Se La F La F Se Se La F La F Se Se La F La F Se Se La F Pt Y Pt Pt Y Pt Pt Y Pt Pt Y Pt Pt Y Pt Pt Y Pt Pt Y Pt Pt Y Pt Pt Y Pt Pt Y Pt Pt Y Pt Pt Y Pt Pt Y Pt Pt Y Pt Pt Y Pt Pt Y Pt Pt Y Pt Pt Y Pt Pt Y Pt Pt Y Pt Pt Y Pt Pt Y Pt Pt Y Pt Pt Y Pt Pt Y Pt Pt Y Pt Pt Y Pt Pt Y Pt Pt Y Pt Pt Y Pt Pt Y Pt Pt Y Pt Pt Y Pt Pt Y Pt Pt Y Pt", "substrate_atoms": 120, "positions_from_the_learned_potential_A": [[0.0, 10.24, 6.69], [-2.1, 10.24, 7.9], [0.0, 8.16, 9.06], [0.0, 12.32, 9.06], [-2.1, 14.34, 10.25], [-2.1, 10.24, 10.26], [-4.2, 10.24, 11.47], [4.21, 6.14, 11.49], [-2.11, 8.19, 12.69], [-2.11, 12.29, 12.69], [-0.0, 14.34, 13.9], [-0.0, 10.24, 13.9], [-2.1, 10.24, 15.12], [-2.1, 14.34, 15.12], [-0.0, 8.19, 16.33], [-0.0, 12.29, 16.33], [6.31, 6.14, 17.55], [-2.1, 10.24, 17.55], [-4.21, 10.24, 18.76], [4.21, 6.14, 18.76], [-2.12, 8.2, 20.01], [-2.11, 12.3, 20.0], [-0.02, 14.31, 21.16], [0.03, 10.27, 21.16], [-2.09, 10.26, 22.37], [-2.02, 14.26, 22.51], [-4.2, 8.42, 23.78], [4.13, 4.1, 23.9], [-2.16, 14.23, 25.09], [2.19, 9.62, 24.94], [-4.21, 10.24, 6.69], [-6.31, 10.24, 7.9], [-4.2, 8.16, 9.06], [4.21, 4.13, 9.06], [2.1, 6.14, 10.25], [-6.31, 10.24, 10.26], [0.0, 2.05, 11.47], [0.0, 6.14, 11.49], [-6.31, 8.19, 12.69], [2.1, 4.1, 12.69], [4.21, 6.14, 13.9], [-4.21, 10.24, 13.9], [-6.31, 10.24, 15.12], [2.1, 6.14, 15.12], [-4.21, 8.19, 16.33], [4.21, 4.1, 16.33], [2.1, 6.14, 17.55], [2.1, 2.05, 17.55], [0.0, 2.05, 18.76], [0.0, 6.14, 18.76], [-6.29, 8.2, 20.03], [2.09, 4.1, 20.06], [4.25, 6.17, 21.24], [-4.22, 10.33, 21.24], [2.1, 2.08, 22.43], [2.15, 6.26, 22.53], [-8.23, 8.18, 23.96], [-0.04, 3.95, 23.6], [2.21, 7.12, 24.84], [0.09, 6.15, 25.61], [4.21, 10.24, 6.69], [2.1, 10.24, 7.9], [4.21, 8.16, 9.06], [-4.2, 4.13, 9.06], [2.1, 14.34, 10.25], [2.1, 10.24, 10.26], [0.0, 10.24, 11.47], [0.0, 14.34, 11.49], [2.1, 8.19, 12.69], [2.1, 12.29, 12.69], [-4.21, 6.14, 13.9], [4.21, 10.24, 13.9], [2.1, 10.24, 15.12], [-6.31, 6.14, 15.12], [4.21, 8.19, 16.33], [4.21, 12.29, 16.33], [2.1, 14.34, 17.55], [2.1, 10.24, 17.55], [0.0, 10.24, 18.76], [0.0, 14.34, 18.76], [2.11, 8.18, 20.02], [2.11, 12.3, 20.02], [-4.21, 6.16, 21.15], [4.15, 10.22, 21.17], [2.08, 10.2, 22.45], [-6.3, 6.18, 22.39], [-0.2, 8.28, 23.48], [-0.03, 12.15, 23.57], [2.0, 14.0, 24.74], [6.81, 8.39, 26.62], [0.0, 2.05, 6.69], [6.31, 10.24, 7.9], [0.0, 16.35, 9.06], [0.0, 4.13, 9.06], [-2.1, 6.14, 10.25], [6.31, 10.24, 10.26], [4.21, 10.24, 11.47], [-4.2, 6.14, 11.49], [6.3, 8.19, 12.69], [-2.11, 4.1, 12.69], [-0.0, 6.14, 13.9], [-0.0, 2.05, 13.9], [-2.1, 2.05, 15.12], [-2.1, 6.14, 15.12], [8.41, 8.19, 16.33], [-0.0, 4.1, 16.33], [-2.1, 6.14, 17.55], [6.31, 10.24, 17.55], [4.21, 10.24, 18.76], [-4.21, 6.14, 18.76], [6.31, 8.17, 20.0], [-2.11, 4.1, 19.98], [0.03, 6.15, 21.2], [0.0, 1.92, 21.22], [-2.15, 2.11, 22.28], [-2.15, 6.12, 22.42], [4.61, 8.21, 23.62], [4.2, 12.16, 23.59], [-2.11, 6.29, 24.79], [-4.24, 6.11, 25.78], [-1.42, 5.76, 39.39], [-3.16, 3.59, 38.92], [2.53, 11.3, 38.0], [-5.11, 5.66, 37.82], [-2.31, 6.01, 36.84], [3.98, 12.14, 35.86], [-1.91, 3.09, 36.08], [-4.8, 6.79, 34.95], [-2.63, 4.71, 34.01], [4.94, 10.44, 34.01], [2.84, 12.49, 33.02], [-0.95, 5.53, 32.04], [-3.47, 6.35, 32.04], [-3.17, 3.26, 30.9], [2.23, 11.34, 30.07], [-5.09, 5.49, 30.13], [-2.12, 5.94, 29.31], [4.07, 11.92, 28.2], [-1.71, 3.44, 28.03], [-4.91, 6.85, 27.67], [-3.24, 3.32, 25.8], [3.63, 4.12, 39.39], [1.89, 1.95, 38.92], [-0.84, 1.47, 38.0], [-0.06, 4.02, 37.82], [2.73, 4.38, 36.84], [0.61, 2.31, 35.86], [-5.28, 9.64, 36.08], [0.24, 5.15, 34.95], [2.42, 3.07, 34.01], [-6.84, 8.8, 34.01], [-0.53, 2.66, 33.02], [-4.31, 12.08, 32.04], [1.57, 4.71, 32.04], [-6.51, 9.84, 30.94], [-1.01, 1.51, 30.02], [-0.05, 3.9, 30.12], [3.16, 4.17, 29.13], [0.83, 2.48, 28.0], [-5.28, 9.55, 28.25], [0.62, 5.19, 27.44], [-6.59, 8.75, 25.99], [5.31, 9.04, 39.39], [3.57, 6.86, 38.92], [0.84, 6.39, 38.0], [1.62, 8.94, 37.82], [4.41, 9.29, 36.84], [2.29, 7.23, 35.86], [4.82, 6.37, 36.08], [1.92, 10.06, 34.95], [4.1, 7.99, 34.01], [3.26, 5.53, 34.01], [1.15, 7.57, 33.02], [5.78, 8.8, 32.04], [3.25, 9.62, 32.04], [3.72, 7.01, 30.85], [0.9, 6.35, 30.07], [1.54, 8.87, 30.04], [5.17, 9.08, 28.07], [2.55, 7.49, 27.93], [4.85, 6.25, 28.14], [1.95, 10.23, 27.03], [3.49, 4.93, 26.31], [-6.47, 7.4, 39.39], [0.2, 13.42, 38.92], [-2.52, 12.94, 38.0], [6.67, 7.3, 37.82], [-7.36, 7.65, 36.84], [-1.07, 13.78, 35.86], [1.45, 12.92, 36.08], [6.97, 8.43, 34.95], [0.74, 14.54, 34.01], [-0.11, 12.08, 34.01], [-2.21, 14.13, 33.02], [-6.0, 7.17, 32.04], [-0.11, 16.18, 32.04], [0.37, 13.47, 30.85], [-2.59, 12.95, 30.2], [6.57, 7.22, 30.03], [0.22, 16.05, 28.12], [-1.07, 13.62, 28.08], [1.53, 13.1, 28.07], [-0.74, 2.15, 25.66], [-0.11, 12.23, 26.07], [0.26, 10.68, 39.39], [-1.48, 8.5, 38.92], [-4.2, 8.03, 38.0], [-3.43, 10.57, 37.82], [-0.63, 10.93, 36.84], [-2.75, 8.86, 35.86], [-0.23, 8.0, 36.08], [-3.12, 11.7, 34.95], [-0.94, 9.62, 34.01], [-1.79, 7.17, 34.01], [-3.89, 9.21, 33.02], [0.73, 10.44, 32.04], [-1.79, 11.26, 32.04], [-1.28, 8.49, 31.07], [-4.25, 8.0, 30.22], [-3.43, 10.42, 30.08], [-0.9, 10.92, 28.77], [-2.69, 8.56, 28.08], [-0.16, 8.0, 28.14], [-3.81, 10.33, 26.0], [-1.06, 9.69, 26.21]], "relaxed_positions_A": [[0.0, 10.24, 6.69], [-2.1, 10.24, 7.9], [0.0, 8.16, 9.06], [0.0, 12.32, 9.06], [-2.1, 14.34, 10.25], [-2.1, 10.24, 10.26], [-4.2, 10.24, 11.47], [4.21, 6.14, 11.49], [-2.11, 8.19, 12.69], [-2.11, 12.29, 12.69], [0.0, 14.34, 13.9], [0.0, 10.24, 13.9], [-2.1, 10.24, 15.12], [-2.1, 14.34, 15.12], [0.0, 8.19, 16.33], [0.0, 12.29, 16.33], [6.31, 6.14, 17.55], [-2.1, 10.24, 17.55], [-4.21, 10.24, 18.76], [4.21, 6.14, 18.76], [-2.12, 8.2, 19.98], [-2.11, 12.3, 19.97], [-0.02, 14.32, 21.19], [0.02, 10.27, 21.14], [-2.1, 10.28, 22.38], [-2.03, 14.26, 22.48], [-4.21, 8.37, 23.7], [4.16, 4.06, 23.83], [-2.18, 14.2, 25.14], [2.18, 9.66, 24.91], [-4.21, 10.24, 6.69], [-6.31, 10.24, 7.9], [-4.2, 8.16, 9.06], [4.21, 4.13, 9.06], [2.1, 6.14, 10.25], [-6.31, 10.24, 10.26], [0.0, 2.05, 11.47], [0.0, 6.14, 11.49], [-6.31, 8.19, 12.69], [2.1, 4.1, 12.69], [4.21, 6.14, 13.9], [-4.21, 10.24, 13.9], [-6.31, 10.24, 15.12], [2.1, 6.14, 15.12], [-4.21, 8.19, 16.33], [4.21, 4.1, 16.33], [2.1, 6.14, 17.55], [2.1, 2.05, 17.55], [0.0, 2.05, 18.76], [0.0, 6.14, 18.76], [-6.29, 8.2, 19.98], [2.09, 4.11, 20.03], [4.24, 6.15, 21.27], [-4.22, 10.31, 21.2], [2.1, 2.05, 22.41], [2.13, 6.25, 22.55], [-8.28, 8.21, 23.91], [-0.05, 3.94, 23.51], [2.22, 7.15, 24.93], [0.15, 6.06, 25.56], [4.21, 10.24, 6.69], [2.1, 10.24, 7.9], [4.21, 8.16, 9.06], [-4.2, 4.13, 9.06], [2.1, 14.34, 10.25], [2.1, 10.24, 10.26], [0.0, 10.24, 11.47], [0.0, 14.34, 11.49], [2.1, 8.19, 12.69], [2.1, 12.29, 12.69], [-4.21, 6.14, 13.9], [4.21, 10.24, 13.9], [2.1, 10.24, 15.12], [-6.31, 6.14, 15.12], [4.21, 8.19, 16.33], [4.21, 12.29, 16.33], [2.1, 14.34, 17.55], [2.1, 10.24, 17.55], [0.0, 10.24, 18.76], [0.0, 14.34, 18.76], [2.11, 8.17, 20.0], [2.11, 12.3, 19.99], [-4.21, 6.16, 21.17], [4.16, 10.21, 21.15], [2.08, 10.19, 22.44], [-6.3, 6.19, 22.37], [-0.2, 8.29, 23.5], [-0.01, 12.18, 23.52], [1.97, 14.03, 24.75], [6.86, 8.43, 26.59], [0.0, 2.05, 6.69], [6.31, 10.24, 7.9], [0.0, 16.35, 9.06], [0.0, 4.13, 9.06], [-2.1, 6.14, 10.25], [6.31, 10.24, 10.26], [4.21, 10.24, 11.47], [-4.2, 6.14, 11.49], [6.3, 8.19, 12.69], [-2.11, 4.1, 12.69], [0.0, 6.14, 13.9], [0.0, 2.05, 13.9], [-2.1, 2.05, 15.12], [-2.1, 6.14, 15.12], [8.41, 8.19, 16.33], [0.0, 4.1, 16.33], [-2.1, 6.14, 17.55], [6.31, 10.24, 17.55], [4.21, 10.24, 18.76], [-4.21, 6.14, 18.76], [6.31, 8.17, 19.97], [-2.1, 4.1, 19.96], [0.04, 6.15, 21.23], [0.01, 1.92, 21.17], [-2.14, 2.08, 22.28], [-2.15, 6.12, 22.41], [4.57, 8.2, 23.58], [4.18, 12.16, 23.59], [-2.09, 6.22, 24.8], [-4.26, 6.12, 25.74], [-1.41, 5.77, 39.39], [-3.15, 3.59, 38.91], [2.54, 11.31, 37.99], [-5.1, 5.67, 37.82], [-2.3, 6.02, 36.83], [3.99, 12.15, 35.86], [-1.9, 3.1, 36.07], [-4.79, 6.79, 34.94], [-2.62, 4.72, 34.01], [4.95, 10.45, 34.0], [2.85, 12.5, 33.01], [-0.94, 5.53, 32.03], [-3.46, 6.35, 32.04], [-3.18, 3.27, 30.87], [2.22, 11.34, 30.03], [-5.09, 5.49, 30.13], [-2.11, 5.97, 29.31], [4.09, 11.94, 28.17], [-1.7, 3.46, 28.02], [-4.88, 6.84, 27.65], [-3.18, 3.34, 25.79], [3.64, 4.13, 39.39], [1.9, 1.96, 38.91], [-0.83, 1.48, 37.99], [-0.05, 4.03, 37.82], [2.74, 4.38, 36.83], [0.62, 2.32, 35.86], [-5.27, 9.65, 36.07], [0.25, 5.16, 34.94], [2.43, 3.08, 34.01], [-6.83, 8.81, 34.0], [-0.52, 2.66, 33.01], [-4.3, 12.09, 32.03], [1.58, 4.71, 32.04], [-6.52, 9.85, 30.94], [-1.0, 1.53, 30.0], [-0.04, 3.92, 30.11], [3.16, 4.18, 29.15], [0.85, 2.48, 28.01], [-5.27, 9.57, 28.22], [0.62, 5.23, 27.48], [-6.59, 8.76, 25.95], [5.32, 9.04, 39.39], [3.58, 6.87, 38.91], [0.85, 6.39, 37.99], [1.63, 8.94, 37.82], [4.42, 9.3, 36.83], [2.3, 7.23, 35.86], [4.83, 6.37, 36.07], [1.93, 10.07, 34.94], [4.11, 7.99, 34.01], [3.27, 5.53, 34.0], [1.16, 7.58, 33.01], [5.79, 8.81, 32.03], [3.26, 9.63, 32.04], [3.74, 7.02, 30.83], [0.93, 6.36, 30.06], [1.5, 8.89, 30.02], [5.19, 9.09, 28.0], [2.55, 7.56, 27.91], [4.82, 6.25, 28.09], [2.0, 10.29, 27.01], [3.43, 4.85, 26.33], [-6.46, 7.41, 39.39], [0.21, 13.43, 38.91], [-2.51, 12.95, 37.99], [6.68, 7.3, 37.82], [-7.35, 7.66, 36.83], [-1.06, 13.79, 35.86], [1.46, 12.93, 36.07], [6.98, 8.43, 34.94], [0.75, 14.55, 34.01], [-0.1, 12.09, 34.0], [-2.2, 14.14, 33.01], [-5.99, 7.17, 32.03], [-0.1, 16.18, 32.04], [0.38, 13.48, 30.83], [-2.58, 12.97, 30.18], [6.56, 7.24, 29.97], [0.23, 16.04, 28.07], [-1.07, 13.62, 28.04], [1.53, 13.1, 28.03], [-0.67, 2.2, 25.66], [-0.14, 12.17, 26.05], [0.27, 10.68, 39.39], [-1.47, 8.51, 38.91], [-4.19, 8.03, 37.99], [-3.42, 10.58, 37.82], [-0.62, 10.94, 36.83], [-2.74, 8.87, 35.86], [-0.22, 8.01, 36.07], [-3.11, 11.71, 34.94], [-0.94, 9.63, 34.01], [-1.78, 7.17, 34.0], [-3.88, 9.22, 33.01], [0.74, 10.45, 32.03], [-1.78, 11.27, 32.04], [-1.27, 8.5, 31.07], [-4.24, 8.01, 30.2], [-3.41, 10.42, 30.05], [-0.9, 10.91, 28.72], [-2.69, 8.55, 28.04], [-0.15, 8.0, 28.11], [-3.84, 10.25, 25.94], [-1.1, 9.64, 26.16]], "largest_force_eV_per_A": 0.069}, "notes_on_the_results": {"warnings": ["The Fermi level has reached r²SCAN's own conduction band, whose carriers hold it back, so the barriers are less sure. The edges are read just behind the relaxed atoms.", "The joined cell has rearranged, moving an atom of F in LaSeF by 4.2 Å and an atom of Y in YPt₂ by 2.6 Å, and another search could end elsewhere.", "The crystals have begun to react or mix, and the values include that. These atoms have lost at least half of their shortest bonds to their own crystal, and are bonded to the other: 1 F of LaSeF (from La to Y)."]}, "run_times": ["structure search with the learned potential PET-MAD and D3 (225 atoms): 950 s on 16 vCPUs (AMD EPYC).", "r²SCAN+rVV10 potentials and edges of a bulk crystal in our DFT code (6 atoms): 6 s on 16 vCPUs (AMD EPYC).", "HSE06 band edges of a bulk crystal in our DFT code (6 atoms): 10 s on 16 vCPUs (AMD EPYC).", "r²SCAN+rVV10 relaxation of a slab in our DFT code, 7 runs (105 to 225 atoms): 168 to 1,651 s each on 16 vCPUs (AMD EPYC).", "r²SCAN+rVV10 single point of a slab in our DFT code, 3 runs (225 atoms): 706 to 1,264 s each on 60 vCPUs (Intel Xeon).", "r²SCAN+rVV10 single point of a slab in our DFT code, 4 runs (105 to 120 atoms): 223 to 484 s each on 16 vCPUs (AMD EPYC, Intel Xeon)."]}